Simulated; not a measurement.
{"material": "F-43m GaAs(110) on P31c Si₃N₄(10-10)", "family": "junctions of semiconductors and insulators", "design": {"substrate": "Si3N4 P31c", "film": "GaAs", "fit": 1}, "method": "One abrupt interface between two stoichiometric slabs in vacuum, at 0 K, with the film strained to the substrate. Indices are on the axes of each space group's standard setting. Each crystal was relaxed beforehand in r²SCAN+rVV10 in VASP. The learned potential PET-MAD ranked its faces and endings, and with D3 chose the arrangement, and but for magnetic metals and some other magnets set the film's thinning and inner displacements and each slab's far face, which DFT holds as they are. r²SCAN+rVV10 in our DFT code (PAW, 480 eV, dipole correction) relaxed up to 6 Å on each side of the interface, and the same atoms of each slab alone, for up to three pairs of endings. The values are those of the pair with the highest work of separation less the cost of its two cuts, which is the potential's less what the bare slabs gain in DFT. Band edges are those of the unstrained bulk crystals in HSE06, plus any spin–orbit shift from r²SCAN in VASP, lined up by the atoms' potentials in each slab's middle, and followed to the interface along any field there.", "check_against_measurements": {"summary": "The valence offsets were compared with published measurements on 103 pairs, whatever face was measured, and the conduction offsets on 40, many of them derived from measured gaps. They were 0.91 and 0.93 eV off (root mean square). Half of the valence offsets were within 0.38 eV, but 19 missed by over 1 eV, and the worst by 3.9 eV. Sorted afterwards, those with a face that is said to be made neutral by a partly filled plane, or with a warning of a field, did no better than predicting no change, and those with a gap of over 6 eV were about 1.2 eV off. The work and the dipole are unchecked. About a fifth of the library was added after this comparison: most of its magnets, ordered alloys and semimetals, every crystal of over 24 atoms, and those with Pr, Nd or a noble gas.", "properties": {"valence offset": {"bar": "missed, with a mean error in a change of 0.92 eV, against a bar of 0.35 and 1.76 for predicting no change", "least_change_taken_as_resolved": "0.95 eV"}, "conduction offset": {"bar": "missed, with a mean error in a change of 0.70 eV, against a bar of 0.35 and 1.42 for predicting no change", "least_change_taken_as_resolved": "0.95 eV"}}}, "known_limit": "Our DFT code often warns that a k-mesh, which is shifted off Γ, lacks the crystal's symmetry. For 107 bulk crystals with that warning, the HSE06 gaps were within 0.1 eV of VASP's. Its effect on the slabs is untested.", "warnings": ["Only those faces of Si₃N₄ that have small cells were tried, so it may have one of lower energy.", "Nothing tests how far the two crystals would react in time, or whether this interface could be grown. Other faces, endings or oxygen contents can give very different values."], "caution": "Some of these results are doubtful; see the notes after them.", "substrate": {"formula": "Si3N4", "space_group": "P31c", "lattice_lengths_A": [7.744, 7.744, 5.614], "face": "(10-10)", "cells_in_the_ending": 1, "outer_planes_before_relaxing": "Si, SiN at 0.7 Å, N₄ at 1.2 Å, Si at 1.7 Å (the cut goes through a plane of Si₂, and leaves it partly filled, with Si)", "on_the_relaxed_bare_face": "each element's outermost atom lies at a depth of 0.0 Å for Si and 0.1 Å for N", "hse06_gap_eV": 6.14, "r2scan_rvv10_gap_without_spin_orbit_coupling_eV": 5.31, "spin_orbit_coupling_included": false, "bare_ionisation_energy_eV": 6.66, "bare_electron_affinity_eV": 0.52}, "film": {"formula": "GaAs", "space_group": "F-43m", "lattice_lengths_A": [5.65, 5.65, 5.65], "face": "(110)", "cells_in_the_ending": 1, "outer_planes_before_relaxing": "GaAs, GaAs at 2.0 Å", "on_the_relaxed_bare_face": "each element's outermost atom lies at a depth of 0.0 Å for As and 0.7 Å for Ga", "note": "The lattice lengths are the unstrained crystal's, and the bare levels the strained film's.", "hse06_gap_eV": 1.31, "r2scan_rvv10_gap_without_spin_orbit_coupling_eV": 1.02, "spin_orbit_coupling_included": true, "bare_ionisation_energy_eV": 5.13, "bare_electron_affinity_eV": 3.82}, "fit": "2 cells of GaAs(110) on 1 of Si₃N₄(10-10), with [001] along [0001], in 43.5 Å² and 132 atoms; the film is strained by −0.6% and −3.1% in the plane and +0.9% along its normal", "values": {"valence_offset_eV": 1.89, "conduction_offset_eV": -2.95, "work_of_separation_J_per_m2": 1.35, "shortest_distance_across_A": 1.91, "interface_dipole_eV": 0.36, "alignment": "straddling (type I), with the lower conduction edge in GaAs and the higher valence edge in GaAs"}, "standard_errors": {}, "definitions": {"valence_offset_eV": "The film's valence edge less the substrate's.", "conduction_offset_eV": "The film's conduction edge less the substrate's.", "work_of_separation_J_per_m2": "The energy to part the interface into two relaxed slabs, with the film still strained.", "shortest_distance_across_A": "The shortest distance between an atom of the substrate and one of the film.", "interface_dipole_eV": "How far joining raises the film's levels against the substrate's, from where a common vacuum level puts them."}, "search": ["the learned potential PET-MAD, with D3's dispersion, relaxed 32 placings of 2 pairs of endings, and has a work of separation of 1.40 J/m² for this one", "Si₃N₄ ends, before relaxing and in one cell of its face, in Si, SiN at 0.7 Å, N₄ at 1.2 Å, Si at 1.7 Å (the cut goes through a plane of Si₂, and leaves it partly filled, with Si)", "GaAs ends, before relaxing and in one cell of its face, in GaAs, GaAs at 2.0 Å"], "other_endings": ["in the same DFT with Si₃N₄ ending in N₂, Si₂N at 0.5 Å, Si at 1.1 Å, Si at 1.7 Å (the cut goes through a plane of N₄, and leaves it partly filled, with N₂), which ranks 0.06 J/m² behind: valence offset +1.78 eV, conduction offset −3.06 eV, dipole −1.52 eV and work of separation 1.52 J/m², with a bare ionisation energy of 8.43 eV for Si₃N₄ and As–N nearest across (its joined cell's furthest atom, of As, moved 0.73 Å; less sure, for a rearranged bare slab)"], "bonding": "shortest distance across 1.91 Å (Ga–N, the film's atom first); contacts within 1.17 times their covalent radii and 0.7 Å of both atoms' shortest: Ga–N 4.6 per nm² at 1.91–1.93 Å, As–Si 2.3 per nm² at 2.32 Å, Ga–Si 2.3 per nm² at 2.68 Å", "structure": {"cell_A": [[5.614, 0.0, 0.0], [0.0, 7.744, 0.0], [0.0, 0.0, 57.6]], "symbols": "Si Si N N N N N Si Si Si Si N N N N N N Si Si Si Si N N N N N Si Si Si Si N N N N N Si Si Si Si N N N N N N Si Si Si Si N N N N N Si Si Si Si N N N N N Si Si Si Si N N N N N N Si Si Si Si N N N N N Si Si Ga As Ga As Ga As Ga As Ga As Ga As Ga As Ga As Ga As Ga As Ga As Ga As Ga As Ga As Ga As Ga As Ga As Ga As Ga As Ga As Ga As Ga As Ga As Ga As", "substrate_atoms": 84, "positions_from_the_learned_potential_A": [[5.57, 0.75, 7.09], [2.64, 2.34, 7.71], [1.6, 1.05, 7.23], [4.28, 1.63, 7.56], [2.19, 3.83, 7.36], [0.08, 6.88, 7.58], [2.95, 6.31, 7.94], [1.68, 7.31, 8.19], [4.45, 6.42, 8.7], [4.41, 1.58, 9.38], [2.66, 4.72, 8.68], [4.35, 4.86, 9.38], [2.89, 2.3, 9.53], [1.59, 7.73, 9.86], [4.46, 7.7, 9.87], [0.17, 2.43, 9.87], [1.47, 4.97, 9.99], [5.58, 4.11, 10.3], [1.6, 1.61, 10.39], [1.62, 6.41, 10.94], [4.44, 7.4, 11.55], [0.22, 6.51, 11.96], [3.02, 6.5, 11.94], [5.3, 3.87, 12.04], [1.53, 1.69, 12.11], [4.34, 1.16, 12.42], [5.61, 2.3, 12.69], [5.61, 5.22, 13.07], [2.81, 1.35, 13.24], [2.81, 6.17, 13.62], [1.53, 5.03, 13.89], [4.34, 5.56, 14.2], [2.49, 7.74, 14.27], [0.22, 2.66, 14.37], [3.02, 2.63, 14.4], [1.64, 3.56, 14.81], [4.45, 2.56, 15.39], [4.45, 5.5, 15.93], [2.81, 0.22, 15.96], [4.34, 1.03, 16.2], [3.02, 6.32, 16.49], [1.64, 3.87, 16.51], [4.45, 3.87, 16.51], [0.22, 6.32, 16.53], [1.53, 1.03, 16.81], [5.61, 0.22, 17.06], [1.64, 5.5, 17.09], [1.64, 2.56, 17.63], [4.45, 3.56, 18.21], [0.22, 2.63, 18.62], [3.02, 2.66, 18.64], [5.3, 0.0, 18.74], [1.53, 5.56, 18.82], [4.34, 5.03, 19.12], [5.61, 6.17, 19.39], [5.61, 1.35, 19.78], [2.81, 5.22, 19.94], [2.81, 2.3, 20.33], [1.53, 1.16, 20.6], [4.33, 1.68, 20.89], [2.49, 3.88, 20.99], [0.23, 6.52, 21.07], [3.04, 6.5, 21.09], [1.65, 7.42, 21.49], [4.46, 6.43, 22.1], [4.45, 1.64, 22.63], [2.82, 4.1, 22.68], [4.34, 4.92, 22.96], [3.02, 2.45, 23.18], [1.64, 0.0, 23.16], [4.48, 0.01, 23.2], [0.21, 2.5, 23.19], [1.56, 4.91, 23.57], [0.0, 4.11, 23.84], [1.6, 1.63, 23.73], [1.65, 6.48, 24.34], [4.48, 7.4, 24.91], [0.23, 6.5, 25.3], [2.93, 6.84, 25.41], [5.3, 3.8, 25.51], [1.45, 1.57, 25.44], [4.29, 1.11, 25.85], [5.57, 2.22, 26.13], [2.65, 0.64, 26.29], [3.59, 0.61, 49.82], [4.81, 6.41, 50.51], [0.36, 6.42, 48.33], [1.8, 0.61, 48.21], [3.2, 0.61, 46.2], [4.64, 6.42, 46.24], [0.37, 6.42, 44.21], [1.81, 0.61, 44.21], [3.18, 0.61, 42.19], [4.61, 6.42, 42.19], [0.37, 6.42, 40.18], [1.81, 0.61, 40.18], [3.18, 0.61, 38.16], [4.61, 6.42, 38.16], [0.37, 6.42, 36.15], [1.81, 0.61, 36.15], [3.18, 0.61, 34.13], [4.61, 6.42, 34.13], [0.32, 6.42, 32.04], [1.82, 0.58, 32.14], [3.31, 0.53, 30.17], [4.82, 6.41, 29.9], [0.42, 5.15, 26.62], [1.72, 0.24, 28.39], [3.59, 4.48, 49.82], [4.81, 2.54, 50.51], [0.36, 2.55, 48.33], [1.8, 4.48, 48.21], [3.2, 4.48, 46.2], [4.64, 2.55, 46.24], [0.37, 2.55, 44.21], [1.81, 4.49, 44.21], [3.18, 4.49, 42.19], [4.61, 2.55, 42.19], [0.37, 2.55, 40.18], [1.81, 4.49, 40.18], [3.18, 4.49, 38.16], [4.61, 2.55, 38.16], [0.37, 2.55, 36.15], [1.81, 4.49, 36.15], [3.18, 4.49, 34.13], [4.61, 2.55, 34.13], [0.4, 2.54, 32.11], [1.8, 4.51, 32.14], [3.17, 4.66, 30.1], [4.56, 2.6, 30.19], [0.58, 2.38, 28.44], [2.13, 4.19, 27.95]], "relaxed_positions_A": [[5.57, 0.75, 7.09], [2.64, 2.34, 7.71], [1.6, 1.05, 7.23], [4.28, 1.63, 7.56], [2.19, 3.83, 7.36], [0.08, 6.88, 7.58], [2.95, 6.31, 7.94], [1.68, 7.31, 8.19], [4.45, 6.42, 8.7], [4.41, 1.58, 9.38], [2.66, 4.72, 8.68], [4.35, 4.86, 9.38], [2.89, 2.3, 9.53], [1.59, 7.73, 9.86], [4.46, 7.7, 9.87], [0.17, 2.43, 9.87], [1.47, 4.97, 9.99], [5.58, 4.11, 10.3], [1.6, 1.61, 10.39], [1.62, 6.41, 10.94], [4.44, 7.4, 11.55], [0.22, 6.51, 11.96], [3.02, 6.5, 11.94], [5.3, 3.87, 12.04], [1.53, 1.69, 12.11], [4.34, 1.16, 12.42], [5.61, 2.3, 12.69], [5.61, 5.22, 13.07], [2.81, 1.35, 13.24], [2.81, 6.17, 13.62], [1.53, 5.03, 13.89], [4.34, 5.56, 14.2], [2.49, 7.74, 14.27], [0.22, 2.66, 14.37], [3.02, 2.63, 14.4], [1.64, 3.56, 14.81], [4.45, 2.56, 15.39], [4.45, 5.5, 15.93], [2.81, 0.22, 15.96], [4.34, 1.03, 16.2], [3.02, 6.32, 16.49], [1.64, 3.87, 16.51], [4.45, 3.87, 16.51], [0.22, 6.32, 16.53], [1.53, 1.03, 16.81], [5.61, 0.22, 17.06], [1.64, 5.5, 17.09], [1.64, 2.56, 17.63], [4.45, 3.56, 18.21], [0.22, 2.63, 18.62], [3.02, 2.66, 18.64], [5.3, 0.0, 18.74], [1.53, 5.56, 18.82], [4.34, 5.03, 19.12], [5.61, 6.17, 19.39], [5.61, 1.35, 19.78], [2.81, 5.22, 19.94], [2.81, 2.3, 20.33], [1.53, 1.16, 20.6], [4.34, 1.69, 20.9], [2.5, 3.88, 20.99], [0.22, 6.52, 21.08], [3.04, 6.5, 21.1], [1.64, 7.42, 21.5], [4.45, 6.45, 22.11], [4.44, 1.65, 22.63], [2.81, 4.11, 22.69], [4.33, 4.94, 22.98], [3.01, 2.46, 23.19], [1.63, -0.01, 23.17], [4.48, 0.03, 23.22], [0.19, 2.51, 23.24], [1.56, 4.91, 23.6], [-0.01, 4.14, 23.86], [1.61, 1.62, 23.71], [1.64, 6.47, 24.37], [4.49, 7.4, 24.92], [0.22, 6.5, 25.34], [2.94, 6.86, 25.43], [5.25, 3.84, 25.54], [1.47, 1.57, 25.43], [4.31, 1.12, 25.93], [5.59, 2.25, 25.99], [2.65, 0.65, 26.31], [3.35, 0.14, 49.72], [4.57, 5.95, 50.42], [0.11, 5.95, 48.24], [1.56, 0.14, 48.12], [2.95, 0.15, 46.11], [4.4, 5.96, 46.15], [0.13, 5.96, 44.11], [1.56, 0.15, 44.11], [2.94, 0.15, 42.1], [4.37, 5.96, 42.1], [0.13, 5.96, 40.08], [1.56, 0.15, 40.08], [2.94, 0.15, 38.07], [4.37, 5.96, 38.07], [0.13, 5.96, 36.05], [1.56, 0.15, 36.05], [2.94, 0.15, 34.04], [4.37, 5.96, 34.04], [0.05, 5.93, 31.92], [1.58, 0.09, 32.03], [3.1, 0.03, 30.11], [4.55, 5.9, 29.67], [0.24, 5.21, 26.76], [1.55, -0.0, 28.25], [3.35, 4.01, 49.72], [4.57, 2.08, 50.42], [0.11, 2.08, 48.24], [1.56, 4.02, 48.12], [2.95, 4.02, 46.11], [4.4, 2.08, 46.15], [0.13, 2.09, 44.11], [1.56, 4.02, 44.11], [2.94, 4.02, 42.1], [4.37, 2.09, 42.1], [0.13, 2.09, 40.08], [1.56, 4.02, 40.08], [2.94, 4.02, 38.07], [4.37, 2.09, 38.07], [0.13, 2.09, 36.05], [1.56, 4.02, 36.05], [2.94, 4.02, 34.04], [4.37, 2.09, 34.04], [0.19, 2.07, 32.07], [1.55, 4.05, 32.04], [2.91, 4.14, 30.05], [4.31, 2.14, 30.13], [0.5, 2.08, 28.61], [1.94, 3.84, 27.76]], "largest_force_eV_per_A": 0.077}, "notes_on_the_results": {"warnings": ["Alone, the slab of Si₃N₄ has states deep in its gap, as a face that isn't fully reconstructed does. Its bare levels, the dipole and the work may therefore be far from a real surface's, and so may the line-up where the crystals hardly bond.", "The joined cell has rearranged, moving an atom of Ga in GaAs by 1.4 Å, and another search could end elsewhere.", "The crystals have begun to react or mix, and the values include that. These atoms have lost at least half of their shortest bonds to their own crystal, and are bonded to the other: 1 Ga of GaAs (from As to N)."]}, "run_times": ["structure search with the learned potential PET-MAD and D3 (132 atoms): 556 s on 16 vCPUs (AMD EPYC).", "r²SCAN+rVV10 potentials and edges of a bulk crystal in our DFT code, 2 runs (2 to 28 atoms): 8 to 9 s each on 16 vCPUs (AMD EPYC, Intel Xeon).", "HSE06 band edges of a bulk crystal in our DFT code, 2 runs (2 to 28 atoms): 11 to 12 s each on 16 vCPUs (AMD EPYC, Intel Xeon).", "r²SCAN+rVV10 relaxation of a slab in our DFT code, 5 runs (48 to 132 atoms): 37 to 974 s each on 16 vCPUs (AMD EPYC).", "r²SCAN+rVV10 single point of a slab in our DFT code, 5 runs (48 to 132 atoms): 33 to 209 s each on 16 vCPUs (AMD EPYC, Intel Xeon)."]}